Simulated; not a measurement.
{"series": "Wet etching by OH⁻, with 3 further water molecules: Si–GeH₃, with OH or F on the centre", "what_changes": "the number of F groups on the centre", "about": "These values are gathered from the members' own records, and the series may have further members that aren't given here. A pair of members is compared in the methods that have both. The methods disagree on it if two put it in opposite orders, each by more than any stated margin, and it's otherwise too close to tell if one is within that margin. Signs are counted likewise. A percentage is null where the mean size is within the margin. Agreement between methods doesn't show that they're right.", "quantities": [{"quantity": "the free-energy barrier at 25 °C, in kJ/mol, as the largest rise from the separate reactants, their complex or an intermediate", "methods_and_checks": ["Each cluster is a free molecule, whose name gives the bond that breaks after a dash, or as atoms 1 and 2 of its SMILES, and one step's rate isn't a film's etch rate. The functionals' values are def2-TZVPD single points by PySCF 2.15.1, in SMD water unless another continuum is named, on B3LYP-D4's structures, which a learned potential proposed, and with B3LYP-D4's vibrations. Any CCSD(T) is Psi4 1.11's DLPNO, with MP2's correction to the basis limit and ωB97M-V's solvation. The separate reactants are the cluster alone, and the etchant with its waters, each at 1 mol/L but for water, which is pure. Every method's barrier is along the path whose top is the lowest found by ωB97M-V, though it may start from a minimum beside that path, and every method's highest free energy is on that same path, which needn't be the lowest by the other methods. These calculations missed their check against measurements. ωB97M-V's barriers are 13 kJ/mol (17%) off on average for molecules in water, and order 49 of 53 clearly different pairs rightly, but its differences are about as far off as the measured ones are large. Against films' etch rates it's 27 kJ/mol (30%) off for Si, Ge and their compounds, and 44 (54%) too low for metals' oxides. It orders only 24 of 35 clear pairs of films rightly, and wrongly makes nitride faster than silica in dilute HF, and Ge slower than Si in H₂O₂.", "Water's own path also runs in such a bath, so a barrier above water's doesn't mean that this etchant slows the step."], "members": [{"member": "Si(OH)₃–GeH₃", "note": "Associative.", "ωB97M-V": 51.4, "PBE0-D3(BJ)": 59.3, "r²SCAN-D4": 54.9, "LC-ωPBE-D3(BJ)": 55.0, "ωB97M-V in C-PCM": 53.8}, {"member": "Si(OH)₂F–GeH₃", "note": "Associative.", "ωB97M-V": 51.3, "PBE0-D3(BJ)": 54.6, "r²SCAN-D4": 49.8, "LC-ωPBE-D3(BJ)": 52.9, "ωB97M-V in C-PCM": 43.0}, {"member": "Si(OH)F₂–GeH₃", "note": "Associative.", "ωB97M-V": 49.5, "PBE0-D3(BJ)": 47.6, "r²SCAN-D4": 43.3, "LC-ωPBE-D3(BJ)": 47.7, "ωB97M-V in C-PCM": 47.7}, {"member": "SiF₃–GeH₃", "note": "Associative.", "ωB97M-V": 50.4, "PBE0-D3(BJ)": 50.6, "r²SCAN-D4": 46.8, "LC-ωPBE-D3(BJ)": 75.0, "CCSD(T)": 46.9, "ωB97M-V in C-PCM": 45.7}], "agreement": {"margin": 4.0, "all methods": {"on_each_member's_sign": {"agree": 4, "disagree": 0}, "on_each_pair's_order": {"agree": 0, "disagree": 2, "too_close_to_tell": 4}}, "PBE0-D3(BJ) against ωB97M-V": {"on_each_member's_sign": {"agree": 4, "disagree": 0}, "on_each_pair's_order": {"agree": 0, "disagree": 0, "too_close_to_tell": 6}, "mean_difference": 2.38, "mean_absolute_difference_as_percent_of_the_mean_size": 6.6, "mean_absolute_difference_in_changes_between_members_as_percent_of_their_mean_size": null}, "r²SCAN-D4 against ωB97M-V": {"on_each_member's_sign": {"agree": 4, "disagree": 0}, "on_each_pair's_order": {"agree": 0, "disagree": 0, "too_close_to_tell": 6}, "mean_difference": -1.95, "mean_absolute_difference_as_percent_of_the_mean_size": 7.3, "mean_absolute_difference_in_changes_between_members_as_percent_of_their_mean_size": null}, "LC-ωPBE-D3(BJ) against ωB97M-V": {"on_each_member's_sign": {"agree": 4, "disagree": 0}, "on_each_pair's_order": {"agree": 0, "disagree": 0, "too_close_to_tell": 6}, "mean_difference": 7.0, "mean_absolute_difference_as_percent_of_the_mean_size": 15.6, "mean_absolute_difference_in_changes_between_members_as_percent_of_their_mean_size": null}, "ωB97M-V in C-PCM against ωB97M-V": {"on_each_member's_sign": {"agree": 4, "disagree": 0}, "on_each_pair's_order": {"agree": 0, "disagree": 0, "too_close_to_tell": 6}, "mean_difference": -3.1, "mean_absolute_difference_as_percent_of_the_mean_size": 8.5, "mean_absolute_difference_in_changes_between_members_as_percent_of_their_mean_size": null}}}, {"quantity": "the path's highest free energy above the separate reactants at 25 °C, in kJ/mol", "methods_and_checks": ["Each cluster is a free molecule, whose name gives the bond that breaks after a dash, or as atoms 1 and 2 of its SMILES, and one step's rate isn't a film's etch rate. The functionals' values are def2-TZVPD single points by PySCF 2.15.1, in SMD water unless another continuum is named, on B3LYP-D4's structures, which a learned potential proposed, and with B3LYP-D4's vibrations. Any CCSD(T) is Psi4 1.11's DLPNO, with MP2's correction to the basis limit and ωB97M-V's solvation. The separate reactants are the cluster alone, and the etchant with its waters, each at 1 mol/L but for water, which is pure. Every method's barrier is along the path whose top is the lowest found by ωB97M-V, though it may start from a minimum beside that path, and every method's highest free energy is on that same path, which needn't be the lowest by the other methods. These calculations missed their check against measurements. ωB97M-V's barriers are 13 kJ/mol (17%) off on average for molecules in water, and order 49 of 53 clearly different pairs rightly, but its differences are about as far off as the measured ones are large. Against films' etch rates it's 27 kJ/mol (30%) off for Si, Ge and their compounds, and 44 (54%) too low for metals' oxides. It orders only 24 of 35 clear pairs of films rightly, and wrongly makes nitride faster than silica in dilute HF, and Ge slower than Si in H₂O₂.", "Water's own path also runs in such a bath, so a barrier above water's doesn't mean that this etchant slows the step."], "members": [{"member": "Si(OH)₃–GeH₃", "ωB97M-V": 35.8, "PBE0-D3(BJ)": 40.8, "r²SCAN-D4": 32.7, "LC-ωPBE-D3(BJ)": 44.7, "ωB97M-V in C-PCM": 29.1}, {"member": "Si(OH)₂F–GeH₃", "ωB97M-V": 28.4, "PBE0-D3(BJ)": 29.7, "r²SCAN-D4": 21.3, "LC-ωPBE-D3(BJ)": 35.5, "ωB97M-V in C-PCM": 14.5}, {"member": "Si(OH)F₂–GeH₃", "ωB97M-V": 17.3, "PBE0-D3(BJ)": 16.5, "r²SCAN-D4": 7.4, "LC-ωPBE-D3(BJ)": 21.4, "ωB97M-V in C-PCM": 8.2}, {"member": "SiF₃–GeH₃", "ωB97M-V": 42.0, "PBE0-D3(BJ)": 44.5, "r²SCAN-D4": 38.2, "LC-ωPBE-D3(BJ)": 46.3, "CCSD(T)": 46.8, "ωB97M-V in C-PCM": 45.0}], "agreement": {"margin": 4.0, "all methods": {"on_each_member's_sign": {"agree": 4, "disagree": 0}, "on_each_pair's_order": {"agree": 5, "disagree": 0, "too_close_to_tell": 1}}, "PBE0-D3(BJ) against ωB97M-V": {"on_each_member's_sign": {"agree": 4, "disagree": 0}, "on_each_pair's_order": {"agree": 5, "disagree": 0, "too_close_to_tell": 1}, "mean_difference": 2.0, "mean_absolute_difference_as_percent_of_the_mean_size": 7.8, "mean_absolute_difference_in_changes_between_members_as_percent_of_their_mean_size": 22.8}, "r²SCAN-D4 against ωB97M-V": {"on_each_member's_sign": {"agree": 4, "disagree": 0}, "on_each_pair's_order": {"agree": 6, "disagree": 0}, "mean_difference": -5.97, "mean_absolute_difference_as_percent_of_the_mean_size": 19.4, "mean_absolute_difference_in_changes_between_members_as_percent_of_their_mean_size": 29.1}, "LC-ωPBE-D3(BJ) against ωB97M-V": {"on_each_member's_sign": {"agree": 4, "disagree": 0}, "on_each_pair's_order": {"agree": 5, "disagree": 0, "too_close_to_tell": 1}, "mean_difference": 6.1, "mean_absolute_difference_as_percent_of_the_mean_size": 19.8, "mean_absolute_difference_in_changes_between_members_as_percent_of_their_mean_size": 21.1}, "ωB97M-V in C-PCM against ωB97M-V": {"on_each_member's_sign": {"agree": 4, "disagree": 0}, "on_each_pair's_order": {"agree": 6, "disagree": 0}, "mean_difference": -6.67, "mean_absolute_difference_as_percent_of_the_mean_size": 26.5, "mean_absolute_difference_in_changes_between_members_as_percent_of_their_mean_size": 65.2}}}]}